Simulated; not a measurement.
{"formula": "NaOsO2F2", "space_group": "P2_1/c", "property": "Bader charges", "method": {"name": "r²SCAN, with Bader's analysis of the density", "program": "our DFT code", "known_error": "In our tests on over 100 crystals, our DFT code's and VASP's mean charges of an element differed by 0.01 e in the median, and by about 0.3 e at most, in perchlorates, where our DFT code's match a calculation with all the electrons."}, "notes": ["Sites are numbered by element in the order of the structure's list, and are given only where an element's atoms differ by 0.05 e or more.", "A Bader charge is not an oxidation state: in a salt it's usually smaller, and in an alloy it also counts how the atoms share the space.", "Our own script averages the atoms' charges, and gives any maximum of the density on a bond between two like atoms of a non-metal or metalloid to those atoms.", "The values leave out spin–orbit coupling.", "The remaining notes are on the crystal's structure and ground state.", "With spin–orbit coupling a gap in r²SCAN is usually too narrow, so it needn't be nearer the real one than the gap without.", "The magnetic orders were compared without spin–orbit coupling, which is strong on Os, and can change which is lowest.", "r²SCAN can choose the wrong magnetic order, or give one to a crystal that really has none."], "caution": "The crystal's structure or ground state is in some doubt; see the notes after the results.", "structure": {"cell": {"a": 7.923, "b": 5.312, "c": 7.27, "beta": 100.98}, "sites": [["Na", "4e", 0.1393, 0.2092, 0.3895], ["Os", "4e", 0.3475, 0.7351, 0.2082], ["O", "4e", 0.3299, 0.6498, 0.9506], ["O", "4e", 0.4614, 0.0604, 0.7989], ["F", "4e", 0.1263, 0.543, 0.189], ["F", "4e", 0.1932, 0.0243, 0.1223]], "relaxed_in": "r²SCAN", "starting_structure": "a guess, made by putting other elements into another crystal's structure, and relaxing or resizing it with learned potentials"}, "values": {"mean_charges_e": {"Na": 0.91, "Os": 2.48, "O": -0.97, "F": -0.73}, "charges_of_unlike_sites_e": {"O1": -1.0, "O2": -0.93}, "mean_basin_volumes_Å3": {"Na": 8.3, "Os": 10.8, "O": 13.2, "F": 14.8}}, "ground_state": {"method": "r²SCAN", "program": "our DFT code", "energy_above_hull_meV_per_atom": 0, "magnetic_order": "antiferromagnetic"}, "notes_on_the_results": {"notes": ["The remaining notes are on the crystal's structure and ground state.", "Without a U, the gap in r²SCAN of a compound with moments on an open d shell can be several times too narrow."]}, "run_times": {"this_property": ["Our DFT code, r²SCAN single point with Bader charges (24 atoms, 128 k-points, spin-polarised): 82 s on 16 vCPUs (Intel Xeon)."]}}